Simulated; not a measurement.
{"formula": "NaPbP3O9", "space_group": "P-1", "property": "band gap", "method": {"name": "HSE06, without phonons or spin–orbit coupling, but for the values that name the coupling", "program": "dft", "known_error": "In our tests on 56 compounds of Tl, Pb or Bi, HSE06 without spin–orbit coupling missed the measured gap by 0.5 eV on average, and was usually too wide."}, "notes": ["The change that spin–orbit coupling makes to the gap is from HSE06 made self-consistent with it.", "In our tests on 16 gaps under 4 eV, HSE06 with the coupling was 0.2 eV narrower than measured on average, and it can be 1 eV narrower in an ionic crystal.", "Coordinates of k are in the reciprocal axes of the conventional cell."], "caution": "The crystal's structure or ground state is in some doubt; see the notes after the results.", "values": {"band_gap_eV": 6.15, "gap_type": "indirect", "valence_top_at": "zone-boundary point k = (0.5, 0.5, 0.5)", "conduction_bottom_at": "zone-boundary point k = (0, 0.5, 0.5)", "least_direct_gap_eV": 6.22, "least_direct_gap_at": "zone-boundary point k = (0, 0.5, 0.5)", "band_gap_with_spin_orbit_eV": 5.62, "least_direct_gap_with_spin_orbit_eV": 5.68}, "structure": {"cell": {"a": 6.812, "b": 7.197, "c": 7.795, "alpha": 84.21, "beta": 80.18, "gamma": 84.03}, "sites": [["Na", "2i", 0.0356, 0.1247, 0.1542], ["Pb", "2i", 0.485, 0.7649, 0.853], ["P", "2i", 0.1023, 0.6136, 0.2228], ["P", "2i", 0.2963, 0.8296, 0.4439], ["P", "2i", 0.3303, 0.2856, 0.7713], ["O", "2i", 0.132, 0.3579, 0.6963], ["O", "2i", 0.1465, 0.7592, 0.0733], ["O", "2i", 0.1553, 0.4118, 0.1977], ["O", "2i", 0.1942, 0.6594, 0.3884], ["O", "2i", 0.2445, 0.8313, 0.6373], ["O", "2i", 0.2606, 0.0031, 0.3289], ["O", "2i", 0.3024, 0.1129, 0.8947], ["O", "2i", 0.4176, 0.4373, 0.8439], ["O", "2i", 0.4678, 0.24, 0.5896]], "relaxed_in": "r²SCAN", "starting_structure": "a guess, made by putting other elements into another crystal's structure, and relaxing or resizing it with learned potentials"}, "ground_state": {"method": "r²SCAN", "program": "dft", "energy_above_hull_meV_per_atom": 0, "band_gap_eV": 5.29, "band_gap_with_spin_orbit_eV": 4.76, "magnetic_order": "none"}, "notes_on_the_results": {"notes": ["The remaining notes are on the crystal's structure and ground state.", "Learned potentials relaxed some other structures of this formula and put them higher, and DFT didn't calculate them, so one may still be lower."]}, "run_times": {"this_property": ["HSE06 single point with band energies, 2 runs (28 atoms): 29 s (18 k-points, bands at 6 k-points) and 30 s (12 k-points, bands at 3 k-points) on 16 vCPUs (Intel Xeon).", "HSE06+SOC single point with band energies (28 atoms, 12 k-points, bands at 3 k-points): 74 s on 32 vCPUs (AMD EPYC).", "Together these used 55 vCPU-minutes."]}}